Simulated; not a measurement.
{"series": "Paramagnetic pairs with Sc on a site of Hf in Hf₀.₅Zr₀.₅O₂ in hafnia's polar orthorhombic form, with Hf and Zr in alternate (001) planes, at the charge +2", "what_changes": "its partner (a small v is a vacancy)", "about": "These values are gathered from the members' own records, and the series may have further members that aren't given here. A pair of members is compared in the methods that have both. The methods disagree on it if two put it in opposite orders, each by more than any stated margin, and it's otherwise too close to tell if one is within that margin. Signs are counted likewise. A percentage is null where the mean size is within the margin. Agreement between methods doesn't show that they're right.", "quantities": [{"quantity": "the principal hyperfine coupling of ¹⁷⁷Hf, for the shell and along the axis where it's largest in HSE06, in MHz", "methods_and_checks": ["These are calculated by DFT in VASP, in HSE06, a dielectric-dependent PBE0, r²SCAN and PBEsol, all at HSE06's static structure, with no spin–orbit coupling. Even in the hybrids, a small isotropic part can be off by tens of per cent or more for that reason, as each record's tests on radicals show. Each cell has one k-point. For the same spin density a coupling goes as 1/S. Against measured couplings, HSE06's median error in size was 7% for nuclei other than transition-metal guests' own, which passed our check, and 39% for those, which missed it: d³ and d⁵ ions were too small, and the d⁷ and d⁸ ions of Co, Ni and Cu too large."], "members": [{"member": "C_O, S = 1/2", "note": "on site 1 of O's 4 kinds (1 Hf and 2 Zr at a mean 2.11 Å in the crystal); a small coupling of Zr is rough", "HSE06": 7.98, "DD-PBE0": 8.23, "r²SCAN": 7.16, "PBEsol": 9.62}, {"member": "v_O, S = 1/2", "note": "on site 2 of O's 4 kinds (2 Hf and 1 Zr at a mean 2.11 Å in the crystal); a small coupling of Zr is rough", "HSE06": -1.92, "DD-PBE0": -1.73, "r²SCAN": -2.04, "PBEsol": -2.6}], "agreement": {"margin": 1.0, "all methods": {"on_each_member's_sign": {"agree": 2, "disagree": 0}, "on_each_pair's_order": {"agree": 1, "disagree": 0}}, "DD-PBE0 against HSE06": {"on_each_member's_sign": {"agree": 2, "disagree": 0}, "on_each_pair's_order": {"agree": 1, "disagree": 0}, "mean_difference": 0.22, "mean_absolute_difference_as_percent_of_the_mean_size": 4.4, "mean_absolute_difference_in_changes_between_members_as_percent_of_their_mean_size": 0.6}, "r²SCAN against HSE06": {"on_each_member's_sign": {"agree": 2, "disagree": 0}, "on_each_pair's_order": {"agree": 1, "disagree": 0}, "mean_difference": -0.47, "mean_absolute_difference_as_percent_of_the_mean_size": 9.5, "mean_absolute_difference_in_changes_between_members_as_percent_of_their_mean_size": 7.1}, "PBEsol against HSE06": {"on_each_member's_sign": {"agree": 2, "disagree": 0}, "on_each_pair's_order": {"agree": 1, "disagree": 0}, "mean_difference": 0.48, "mean_absolute_difference_as_percent_of_the_mean_size": 23.4, "mean_absolute_difference_in_changes_between_members_as_percent_of_their_mean_size": 23.4}}}, {"quantity": "the principal hyperfine coupling of ¹⁷O, for the shell and along the axis where it's largest in HSE06, in MHz", "methods_and_checks": ["These are calculated by DFT in VASP, in HSE06, a dielectric-dependent PBE0, r²SCAN and PBEsol, all at HSE06's static structure, with no spin–orbit coupling. Even in the hybrids, a small isotropic part can be off by tens of per cent or more for that reason, as each record's tests on radicals show. Each cell has one k-point. For the same spin density a coupling goes as 1/S. Against measured couplings, HSE06's median error in size was 7% for nuclei other than transition-metal guests' own, which passed our check, and 39% for those, which missed it: d³ and d⁵ ions were too small, and the d⁷ and d⁸ ions of Co, Ni and Cu too large."], "members": [{"member": "C_O, S = 1/2", "note": "on site 1 of O's 4 kinds (1 Hf and 2 Zr at a mean 2.11 Å in the crystal); a small coupling of Zr is rough", "HSE06": -52.5, "DD-PBE0": -50.9, "r²SCAN": -57.9, "PBEsol": -41.9}, {"member": "v_O, S = 1/2", "note": "on site 2 of O's 4 kinds (2 Hf and 1 Zr at a mean 2.11 Å in the crystal); a small coupling of Zr is rough", "HSE06": -291.0, "DD-PBE0": -280.0, "r²SCAN": -306.0, "PBEsol": -188.0}], "agreement": {"margin": 1.0, "all methods": {"on_each_member's_sign": {"agree": 2, "disagree": 0}, "on_each_pair's_order": {"agree": 1, "disagree": 0}}, "DD-PBE0 against HSE06": {"on_each_member's_sign": {"agree": 2, "disagree": 0}, "on_each_pair's_order": {"agree": 1, "disagree": 0}, "mean_difference": 6.3, "mean_absolute_difference_as_percent_of_the_mean_size": 3.7, "mean_absolute_difference_in_changes_between_members_as_percent_of_their_mean_size": 3.9}, "r²SCAN against HSE06": {"on_each_member's_sign": {"agree": 2, "disagree": 0}, "on_each_pair's_order": {"agree": 1, "disagree": 0}, "mean_difference": -10.2, "mean_absolute_difference_as_percent_of_the_mean_size": 5.9, "mean_absolute_difference_in_changes_between_members_as_percent_of_their_mean_size": 4.0}, "PBEsol against HSE06": {"on_each_member's_sign": {"agree": 2, "disagree": 0}, "on_each_pair's_order": {"agree": 1, "disagree": 0}, "mean_difference": 56.8, "mean_absolute_difference_as_percent_of_the_mean_size": 33.1, "mean_absolute_difference_in_changes_between_members_as_percent_of_their_mean_size": 38.7}}}, {"quantity": "the principal hyperfine coupling of ⁹¹Zr, for the shell and along the axis where it's largest in HSE06, in MHz", "methods_and_checks": ["These are calculated by DFT in VASP, in HSE06, a dielectric-dependent PBE0, r²SCAN and PBEsol, all at HSE06's static structure, with no spin–orbit coupling. Even in the hybrids, a small isotropic part can be off by tens of per cent or more for that reason, as each record's tests on radicals show. Each cell has one k-point. For the same spin density a coupling goes as 1/S. Against measured couplings, HSE06's median error in size was 7% for nuclei other than transition-metal guests' own, which passed our check, and 39% for those, which missed it: d³ and d⁵ ions were too small, and the d⁷ and d⁸ ions of Co, Ni and Cu too large."], "members": [{"member": "C_O, S = 1/2", "note": "on site 1 of O's 4 kinds (1 Hf and 2 Zr at a mean 2.11 Å in the crystal); a small coupling of Zr is rough", "HSE06": -22.6, "DD-PBE0": -20.3, "r²SCAN": -20.7}, {"member": "v_O, S = 1/2", "note": "on site 2 of O's 4 kinds (2 Hf and 1 Zr at a mean 2.11 Å in the crystal); a small coupling of Zr is rough", "HSE06": 13.2, "DD-PBE0": 12.9, "r²SCAN": 12.2, "PBEsol": 9.52}]}]}